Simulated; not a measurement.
{"material": "P-4m2 CdZnTe₂(001) [zincblende (100)] on P4/nmm SrTiN₂(001)", "family": "junctions of semiconductors and insulators", "design": {"substrate": "SrTiN2", "film": "CdZnTe2", "fit": 1}, "method": "One abrupt interface between two stoichiometric slabs in vacuum, at 0 K, with the film strained to the substrate. Indices are on the axes of each space group's standard setting. Each crystal was relaxed beforehand in r²SCAN+rVV10 in VASP. The learned potential PET-MAD ranked its faces and endings, and with D3 chose the arrangement, and but for magnetic metals and some other magnets set the film's thinning and inner displacements and each slab's far face, which DFT holds as they are. r²SCAN+rVV10 in our DFT code (PAW, 480 eV, dipole correction) relaxed up to 6 Å on each side of the interface, and the same atoms of each slab alone, for up to three pairs of endings. The values are those of the pair with the highest work of separation less the cost of its two cuts, which is the potential's less what the bare slabs gain in DFT. Band edges are those of the unstrained bulk crystals in HSE06, plus any spin–orbit shift from r²SCAN in VASP, lined up by the atoms' potentials in each slab's middle, and followed to the interface along any field there.", "check_against_measurements": {"summary": "The valence offsets were compared with published measurements on 103 pairs, whatever face was measured, and the conduction offsets on 40, many of them derived from measured gaps. They were 0.91 and 0.93 eV off (root mean square). Half of the valence offsets were within 0.38 eV, but 19 missed by over 1 eV, and the worst by 3.9 eV. Sorted afterwards, those with a face that is said to be made neutral by a partly filled plane, or with a warning of a field, did no better than predicting no change, and those with a gap of over 6 eV were about 1.2 eV off. The work and the dipole are unchecked. About a fifth of the library was added after this comparison: most of its magnets, ordered alloys and semimetals, every crystal of over 24 atoms, and those with Pr, Nd or a noble gas.", "properties": {"valence offset": {"bar": "missed, with a mean error in a change of 0.92 eV, against a bar of 0.35 and 1.76 for predicting no change", "least_change_taken_as_resolved": "0.95 eV"}, "conduction offset": {"bar": "missed, with a mean error in a change of 0.70 eV, against a bar of 0.35 and 1.42 for predicting no change", "least_change_taken_as_resolved": "0.95 eV"}}}, "warnings": ["Under this face, CdZnTe₂'s ordered cell has planes with unlike shares of Cd and Zn, where a random alloy's are alike. So its bare levels and the values belong to this ordering and ending, and needn't be the alloy's.", "CdZnTe₂ is a small ordered cell, which stands for a crystal whose mixed atoms are usually disordered. Its gap and band edges may differ from a random one's by a few tenths of an eV.", "Nothing tests how far the two crystals would react in time, or whether this interface could be grown. Other faces, endings or oxygen contents can give very different values."], "caution": "Some of these results are doubtful; see the notes after them.", "substrate": {"formula": "SrTiN2", "space_group": "P4/nmm", "lattice_lengths_A": [3.877, 3.877, 7.692], "face": "(001)", "cells_in_the_ending": 1, "outer_planes_before_relaxing": "SrN, Ti at 1.9 Å, N₂ at 2.6 Å", "on_the_relaxed_bare_face": "each element's outermost atom lies at a depth of 0.0 Å for Sr, 0.1 Å for N and 1.9 Å for Ti", "hse06_gap_eV": 1.92, "r2scan_rvv10_gap_without_spin_orbit_coupling_eV": 1.15, "spin_orbit_coupling_included": true, "bare_ionisation_energy_eV": 3.2, "bare_electron_affinity_eV": 1.29}, "film": {"formula": "CdZnTe2", "space_group": "P-4m2", "lattice_lengths_A": [4.431, 4.431, 6.381], "face": "(001)", "cells_in_the_ending": 2, "outer_planes_before_relaxing": "Zn, Te₂ at 1.5 Å", "on_the_relaxed_bare_face": "each element's outermost atom lies at a depth of 0.0 Å for Zn, 0.0 Å for Te and 1.8 Å for Cd", "note": "The lattice lengths are the unstrained crystal's, and the bare levels the strained film's.", "hse06_gap_eV": 1.53, "r2scan_rvv10_gap_without_spin_orbit_coupling_eV": 1.36, "spin_orbit_coupling_included": true, "bare_ionisation_energy_eV": 5.14, "bare_electron_affinity_eV": 3.61}, "fit": "4 cells of CdZnTe₂(001) on 5 of SrTiN₂(001), with [010] along [120], in 75.2 Å² and 184 atoms; the film is strained by −2.2% and −2.2% in the plane and +2.6% along its normal", "values": {"valence_offset_eV": 0.3, "conduction_offset_eV": -0.09, "work_of_separation_J_per_m2": 0.94, "shortest_distance_across_A": 1.94, "interface_dipole_eV": 2.24, "alignment": "between types I and II, as the two conduction edges are nearly level"}, "standard_errors": {}, "definitions": {"valence_offset_eV": "The film's valence edge less the substrate's.", "conduction_offset_eV": "The film's conduction edge less the substrate's.", "work_of_separation_J_per_m2": "The energy to part the interface into two relaxed slabs, with the film still strained.", "shortest_distance_across_A": "The shortest distance between an atom of the substrate and one of the film.", "interface_dipole_eV": "How far joining raises the film's levels against the substrate's, from where a common vacuum level puts them."}, "search": ["the learned potential PET-MAD, with D3's dispersion, relaxed 32 placings, and has a work of separation of 0.95 J/m² for this one", "SrTiN₂ ends, before relaxing and in one cell of its face, in SrN, Ti at 1.9 Å, N₂ at 2.6 Å", "CdZnTe₂(001) is made neutral by a partly filled outer plane, and ends, before relaxing and in 2 cells of its face, in Zn, Te₂ at 1.5 Å", "CdZnTe₂'s indices are on its ordered cell's axes, and its (001) is the (100) face of its parent zincblende"], "other_endings": [], "bonding": "shortest distance across 1.94 Å (Zn–N, the film's atom first); contacts within 1.17 times their covalent radii and 0.7 Å of both atoms' shortest: Zn–N 2.7 per nm² at 1.94–1.95 Å, Te–Sr 8.0 per nm² at 3.22–3.50 Å", "structure": {"cell_A": [[3.877, 7.754, 0.0], [-7.754, 3.877, 0.0], [0.0, 0.0, 60.48]], "symbols": "Sr N Ti N N Ti N Sr Sr N Ti N N Ti N Sr Sr N Ti N N Ti N Sr Sr N Ti N N Ti N Sr Sr N Ti N N Ti N Sr Sr N Ti N N Ti N Sr Sr N Ti N N Ti N Sr Sr N Ti N N Ti N Sr Sr N Ti N N Ti N Sr Sr N Ti N N Ti N Sr Sr N Ti N N Ti N Sr Sr N Ti N N Ti N Sr Sr N Ti N N Ti N Sr Sr N Ti N N Ti N Sr Sr N Ti N N Ti N Sr Zn Te Te Cd Cd Te Te Zn Zn Te Te Cd Cd Te Te Zn Zn Te Te Cd Cd Te Te Zn Zn Te Te Cd Cd Te Te Zn Zn Te Te Cd Cd Te Te Zn Zn Te Te Cd Cd Te Te Zn Zn Te Te Cd Cd Te Te Zn Zn Te Te Cd Cd Te Te Zn", "substrate_atoms": 120, "positions_from_the_learned_potential_A": [[-3.87, 5.82, 6.78], [-1.93, 3.88, 6.94], [-1.94, 3.88, 8.76], [-3.88, 3.88, 9.42], [-1.94, 5.82, 9.42], [-3.88, 5.82, 10.07], [-3.88, 5.82, 11.9], [-1.94, 3.88, 12.01], [-3.88, 5.82, 14.5], [-1.94, 3.88, 14.61], [-1.94, 3.88, 16.43], [-3.88, 3.88, 17.1], [-1.94, 5.82, 17.1], [-3.88, 5.82, 17.77], [-3.88, 5.82, 19.59], [-1.94, 3.88, 19.7], [-3.88, 5.82, 22.19], [-1.94, 3.88, 22.3], [-1.94, 3.88, 24.12], [-3.88, 3.91, 24.78], [-1.98, 5.83, 24.79], [-3.86, 5.8, 25.53], [-3.87, 5.8, 27.4], [-1.82, 3.76, 27.6], [-3.87, 9.7, 6.78], [-1.93, 7.75, 6.94], [-1.94, 7.76, 8.76], [-3.88, 7.76, 9.42], [-1.94, 9.7, 9.42], [-3.88, 9.69, 10.07], [-3.88, 9.69, 11.9], [-1.94, 7.75, 12.01], [-3.88, 9.69, 14.5], [-1.94, 7.75, 14.61], [-1.94, 7.75, 16.43], [-3.88, 7.75, 17.1], [-1.94, 9.69, 17.1], [-3.88, 9.69, 17.77], [-3.88, 9.69, 19.59], [-1.94, 7.75, 19.7], [-3.88, 9.69, 22.19], [-1.94, 7.75, 22.3], [-1.95, 7.76, 24.13], [-3.88, 7.76, 24.92], [-1.97, 9.69, 24.81], [-3.89, 9.72, 25.53], [-3.89, 9.72, 27.4], [-1.82, 7.79, 27.37], [0.01, 1.94, 6.78], [-5.81, 3.88, 6.94], [-5.81, 3.88, 8.76], [-0.0, 0.0, 9.42], [-5.82, 5.82, 9.42], [-0.0, 1.94, 10.07], [-0.0, 1.94, 11.9], [-5.82, 3.88, 12.01], [-0.0, 1.94, 14.5], [-5.82, 3.88, 14.61], [-5.82, 3.88, 16.43], [0.0, 0.0, 17.1], [-5.82, 5.82, 17.1], [-0.0, 1.94, 17.77], [-0.0, 1.94, 19.59], [-5.82, 3.88, 19.7], [-0.0, 1.94, 22.19], [-5.82, 3.88, 22.3], [-5.82, 3.88, 24.14], [-3.88, 11.61, 24.77], [-5.78, 5.82, 24.81], [-0.01, 1.93, 25.39], [-0.04, 1.99, 27.16], [-5.81, 3.88, 27.64], [0.01, 5.82, 6.78], [-5.81, 7.75, 6.94], [-5.81, 7.76, 8.76], [-0.0, 3.88, 9.42], [1.93, 5.82, 9.42], [-0.0, 5.82, 10.07], [-0.0, 5.82, 11.9], [1.94, 3.88, 12.01], [-0.0, 5.82, 14.5], [1.94, 3.88, 14.61], [1.94, 3.88, 16.43], [-0.0, 3.88, 17.1], [1.94, 5.82, 17.1], [-0.0, 5.82, 17.77], [-0.0, 5.82, 19.59], [1.94, 3.88, 19.7], [-0.0, 5.82, 22.19], [1.94, 3.88, 22.3], [-5.81, 7.75, 24.13], [0.01, 3.89, 24.71], [1.98, 5.81, 24.8], [-0.0, 5.82, 25.41], [-0.0, 5.82, 27.18], [1.82, 3.85, 27.38], [-3.87, 1.94, 6.78], [1.94, 7.75, 6.94], [1.94, 7.76, 8.76], [-0.0, 7.76, 9.42], [-1.94, 1.94, 9.42], [-3.88, 1.94, 10.07], [-0.0, 9.69, 11.9], [1.94, 7.75, 12.01], [-0.0, 9.69, 14.5], [1.94, 7.75, 14.61], [1.94, 7.75, 16.43], [-0.0, 7.75, 17.1], [-1.94, 1.94, 17.1], [-0.0, 9.69, 17.77], [-0.0, 9.69, 19.59], [1.94, 7.75, 19.7], [-0.0, 9.69, 22.19], [1.94, 7.75, 22.3], [1.94, 7.75, 24.12], [-0.02, 7.75, 24.71], [-1.94, 1.94, 24.69], [-3.87, 1.96, 25.39], [0.05, 9.65, 27.16], [1.82, 7.87, 27.6], [-1.0, 8.78, 53.7], [1.18, 7.68, 53.69], [-1.25, 4.05, 53.68], [-5.84, 3.93, 51.86], [-1.96, 1.99, 51.86], [-0.02, 1.02, 50.07], [-3.9, 2.95, 50.08], [-0.99, 8.77, 48.59], [2.88, 6.83, 48.59], [0.94, 7.8, 47.09], [-0.99, 3.92, 47.09], [-5.84, 3.92, 45.31], [-1.96, 1.98, 45.31], [-0.02, 1.01, 43.54], [-3.9, 2.95, 43.54], [-0.99, 8.77, 42.04], [2.88, 6.83, 42.04], [0.94, 7.8, 40.54], [-0.99, 3.92, 40.54], [-5.84, 3.92, 38.77], [-1.96, 1.98, 38.77], [-0.02, 1.01, 37.0], [-3.9, 2.95, 37.0], [-0.99, 8.77, 35.5], [2.88, 6.83, 35.5], [0.95, 7.83, 33.95], [-1.0, 3.91, 33.95], [-5.82, 3.9, 32.24], [-1.92, 1.97, 32.1], [-0.08, 0.59, 30.37], [-3.79, 3.34, 30.38], [-4.22, 9.77, 29.33], [0.94, 2.96, 53.7], [-4.63, 5.74, 53.69], [-3.18, 9.87, 53.68], [-0.02, 5.87, 51.86], [-3.9, 7.8, 51.86], [-1.96, 6.84, 50.07], [1.91, 4.88, 50.08], [0.94, 2.95, 48.59], [-2.93, 4.89, 48.59], [-4.87, 5.86, 47.09], [-2.93, 9.74, 47.09], [-0.02, 5.86, 45.31], [-3.9, 7.8, 45.31], [-1.96, 6.83, 43.54], [1.91, 4.89, 43.54], [0.94, 2.95, 42.04], [-2.93, 4.89, 42.04], [-4.87, 5.86, 40.54], [-2.93, 9.74, 40.54], [-0.02, 5.86, 38.77], [-3.9, 7.8, 38.77], [-1.96, 6.83, 37.0], [1.91, 4.89, 37.0], [0.94, 2.95, 35.5], [-2.93, 4.89, 35.5], [-4.89, 5.82, 34.04], [-2.92, 9.76, 34.04], [-0.04, 5.88, 32.18], [-3.94, 7.8, 32.38], [-1.85, 7.35, 30.54], [1.75, 4.41, 30.53], [-3.53, 5.77, 29.33]], "relaxed_positions_A": [[-3.87, 5.82, 6.78], [-1.93, 3.88, 6.94], [-1.94, 3.88, 8.76], [-3.88, 3.88, 9.42], [-1.94, 5.82, 9.42], [-3.88, 5.82, 10.07], [-3.88, 5.82, 11.9], [-1.94, 3.88, 12.01], [-3.88, 5.82, 14.5], [-1.94, 3.88, 14.61], [-1.94, 3.88, 16.43], [-3.88, 3.88, 17.1], [-1.94, 5.82, 17.1], [-3.88, 5.82, 17.77], [-3.88, 5.82, 19.59], [-1.94, 3.88, 19.7], [-3.88, 5.82, 22.19], [-1.94, 3.88, 22.3], [-1.94, 3.88, 24.11], [-3.88, 3.9, 24.77], [-1.98, 5.82, 24.8], [-3.87, 5.8, 25.51], [-3.88, 5.8, 27.4], [-1.82, 3.76, 27.53], [-3.87, 9.7, 6.78], [-1.93, 7.75, 6.94], [-1.94, 7.76, 8.76], [-3.88, 7.76, 9.42], [-1.94, 9.7, 9.42], [-3.88, 9.69, 10.07], [-3.88, 9.69, 11.9], [-1.94, 7.75, 12.01], [-3.88, 9.69, 14.5], [-1.94, 7.75, 14.61], [-1.94, 7.75, 16.43], [-3.88, 7.75, 17.1], [-1.94, 9.69, 17.1], [-3.88, 9.69, 17.77], [-3.88, 9.69, 19.59], [-1.94, 7.75, 19.7], [-3.88, 9.69, 22.19], [-1.94, 7.75, 22.3], [-1.95, 7.76, 24.12], [-3.88, 7.76, 24.91], [-1.97, 9.69, 24.8], [-3.89, 9.71, 25.51], [-3.88, 9.71, 27.4], [-1.83, 7.78, 27.35], [0.01, 1.94, 6.78], [-5.81, 3.88, 6.94], [-5.81, 3.88, 8.76], [-0.0, 0.0, 9.42], [-5.82, 5.82, 9.42], [-0.0, 1.94, 10.07], [0.0, 1.94, 11.9], [-5.82, 3.88, 12.01], [0.0, 1.94, 14.5], [-5.82, 3.88, 14.61], [-5.82, 3.88, 16.43], [0.0, 0.0, 17.1], [-5.82, 5.82, 17.1], [0.0, 1.94, 17.77], [0.0, 1.94, 19.59], [-5.82, 3.88, 19.7], [0.0, 1.94, 22.19], [-5.82, 3.88, 22.3], [-5.82, 3.88, 24.13], [-3.87, 11.61, 24.77], [-5.78, 5.82, 24.79], [-0.01, 1.92, 25.39], [-0.03, 1.97, 27.16], [-5.81, 3.88, 27.59], [0.01, 5.82, 6.78], [-5.81, 7.75, 6.94], [-5.81, 7.76, 8.76], [-0.0, 3.88, 9.42], [1.93, 5.82, 9.42], [-0.0, 5.82, 10.07], [0.0, 5.82, 11.9], [1.94, 3.88, 12.01], [0.0, 5.82, 14.5], [1.94, 3.88, 14.61], [1.94, 3.88, 16.43], [0.0, 3.88, 17.1], [1.94, 5.82, 17.1], [0.0, 5.82, 17.77], [0.0, 5.82, 19.59], [1.94, 3.88, 19.7], [0.0, 5.82, 22.19], [1.94, 3.88, 22.3], [-5.81, 7.75, 24.12], [0.01, 3.88, 24.72], [1.97, 5.81, 24.8], [-0.0, 5.82, 25.41], [-0.0, 5.82, 27.19], [1.82, 3.86, 27.36], [-3.87, 1.94, 6.78], [1.94, 7.75, 6.94], [1.94, 7.76, 8.76], [-0.0, 7.76, 9.42], [-1.94, 1.94, 9.42], [-3.88, 1.94, 10.07], [0.0, 9.69, 11.9], [1.94, 7.75, 12.01], [0.0, 9.69, 14.5], [1.94, 7.75, 14.61], [1.94, 7.75, 16.43], [0.0, 7.75, 17.1], [-1.94, 1.94, 17.1], [0.0, 9.69, 17.77], [0.0, 9.69, 19.59], [1.94, 7.75, 19.7], [0.0, 9.69, 22.19], [1.94, 7.75, 22.3], [1.94, 7.75, 24.11], [-0.01, 7.75, 24.72], [-1.94, 1.94, 24.7], [-3.87, 1.95, 25.39], [0.04, 9.66, 27.16], [1.82, 7.86, 27.53], [-1.0, 8.77, 53.71], [1.19, 7.68, 53.7], [-1.24, 4.05, 53.69], [-5.83, 3.92, 51.87], [-1.96, 1.98, 51.87], [-0.02, 1.01, 50.08], [-3.9, 2.94, 50.09], [-0.99, 8.76, 48.6], [2.89, 6.82, 48.6], [0.95, 7.79, 47.1], [-0.99, 3.91, 47.1], [-5.84, 3.91, 45.32], [-1.96, 1.98, 45.32], [-0.02, 1.01, 43.55], [-3.9, 2.94, 43.55], [-0.99, 8.76, 42.05], [2.89, 6.82, 42.05], [0.95, 7.79, 40.55], [-0.99, 3.91, 40.55], [-5.84, 3.91, 38.78], [-1.96, 1.98, 38.78], [-0.02, 1.01, 37.01], [-3.9, 2.94, 37.01], [-0.99, 8.76, 35.51], [2.89, 6.82, 35.51], [0.95, 7.81, 33.96], [-0.99, 3.9, 33.95], [-5.82, 3.9, 32.24], [-1.93, 1.97, 32.11], [-0.07, 0.62, 30.38], [-3.8, 3.3, 30.38], [-4.22, 9.8, 29.32], [0.94, 2.95, 53.71], [-4.63, 5.74, 53.7], [-3.18, 9.86, 53.69], [-0.01, 5.86, 51.87], [-3.89, 7.79, 51.87], [-1.96, 6.83, 50.08], [1.92, 4.88, 50.09], [0.95, 2.94, 48.6], [-2.93, 4.88, 48.6], [-4.87, 5.85, 47.1], [-2.93, 9.73, 47.1], [-0.02, 5.85, 45.32], [-3.9, 7.79, 45.32], [-1.96, 6.82, 43.55], [1.92, 4.88, 43.55], [0.95, 2.94, 42.05], [-2.93, 4.88, 42.05], [-4.87, 5.85, 40.55], [-2.93, 9.73, 40.55], [-0.02, 5.85, 38.78], [-3.9, 7.79, 38.78], [-1.96, 6.82, 37.01], [1.92, 4.88, 37.01], [0.95, 2.94, 35.51], [-2.93, 4.88, 35.51], [-4.89, 5.81, 34.05], [-2.91, 9.76, 34.05], [-0.03, 5.87, 32.18], [-3.93, 7.8, 32.39], [-1.86, 7.32, 30.54], [1.77, 4.42, 30.54], [-3.53, 5.73, 29.31]], "largest_force_eV_per_A": 0.052}, "notes_on_the_results": {"warnings": ["CdZnTe₂'s bare levels, and so the dipole, are those of its partly filled plane, and may be far from a real surface's. So may the line-up, where the crystals hardly bond.", "Alone, the slab of CdZnTe₂ has rearranged, moving an atom of Zn by 1.4 Å. Its bare levels are that slab's, and the work is measured against it."]}, "run_times": ["structure search with the learned potential PET-MAD and D3 (184 atoms): 233 s on 16 vCPUs (AMD EPYC).", "r²SCAN+rVV10 potentials and edges of a bulk crystal in our DFT code, 2 runs (4 to 8 atoms): 5 to 14 s each on 16 vCPUs (AMD EPYC).", "HSE06 band edges of a bulk crystal in our DFT code, 2 runs (4 to 8 atoms): 4 to 8 s each on 16 vCPUs (AMD EPYC).", "r²SCAN+rVV10 relaxation of a slab in our DFT code, 3 runs (64 to 184 atoms): 76 to 919 s each on 16 vCPUs (AMD EPYC, Intel Xeon).", "r²SCAN+rVV10 single point of a slab in our DFT code (184 atoms): 365 s on 60 vCPUs (AMD EPYC).", "r²SCAN+rVV10 single point of a slab in our DFT code, 2 runs (64 to 120 atoms): 148 to 153 s each on 16 vCPUs (AMD EPYC)."]}